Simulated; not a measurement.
{"material": "Pc Ag₂ZnSiO₄(010) on P4₂/nmc ZrO₂(100)", "family": "junctions of semiconductors and insulators", "design": {"substrate": "ZrO2 P4_2/nmc", "film": "Ag2ZnSiO4", "fit": 1}, "method": "One abrupt interface between two stoichiometric slabs in vacuum, at 0 K, with the film strained to the substrate. Indices are on the axes of each space group's standard setting. Each crystal was relaxed beforehand in r²SCAN+rVV10 in VASP. The learned potential PET-MAD ranked its faces and endings, and with D3 chose the arrangement, and but for magnetic metals and some other magnets set the film's thinning and inner displacements and each slab's far face, which DFT holds as they are. r²SCAN+rVV10 in our DFT code (PAW, 480 eV, dipole correction) relaxed up to 6 Å on each side of the interface, and the same atoms of each slab alone, for up to three pairs of endings. The values are those of the pair with the highest work of separation less the cost of its two cuts, which is the potential's less what the bare slabs gain in DFT. Band edges are those of the unstrained bulk crystals in HSE06, plus any spin–orbit shift from r²SCAN in VASP, lined up by the atoms' potentials in each slab's middle, and followed to the interface along any field there.", "check_against_measurements": {"summary": "The valence offsets were compared with published measurements on 103 pairs, whatever face was measured, and the conduction offsets on 40, many of them derived from measured gaps. They were 0.91 and 0.93 eV off (root mean square). Half of the valence offsets were within 0.38 eV, but 19 missed by over 1 eV, and the worst by 3.9 eV. Sorted afterwards, those with a face that is said to be made neutral by a partly filled plane, or with a warning of a field, did no better than predicting no change, and those with a gap of over 6 eV were about 1.2 eV off. The work and the dipole are unchecked. About a fifth of the library was added after this comparison: most of its magnets, ordered alloys and semimetals, every crystal of over 24 atoms, and those with Pr, Nd or a noble gas.", "properties": {"valence offset": {"bar": "missed, with a mean error in a change of 0.92 eV, against a bar of 0.35 and 1.76 for predicting no change", "least_change_taken_as_resolved": "0.95 eV"}, "conduction offset": {"bar": "missed, with a mean error in a change of 0.70 eV, against a bar of 0.35 and 1.42 for predicting no change", "least_change_taken_as_resolved": "0.95 eV"}}}, "warnings": ["Nothing tests how far the two crystals would react in time, or whether this interface could be grown. Other faces, endings or oxygen contents can give very different values."], "substrate": {"formula": "ZrO2", "space_group": "P4_2/nmc", "lattice_lengths_A": [3.596, 3.596, 5.201], "face": "(100)", "cells_in_the_ending": 1, "outer_planes_before_relaxing": "ZrO₂, ZrO₂ at 1.8 Å", "on_the_relaxed_bare_face": "each element's outermost atom lies at a depth of 0.0 Å for O and 0.3 Å for Zr", "hse06_gap_eV": 5.69, "r2scan_rvv10_gap_without_spin_orbit_coupling_eV": 4.58, "spin_orbit_coupling_included": true, "bare_ionisation_energy_eV": 7.11, "bare_electron_affinity_eV": 1.42}, "film": {"formula": "Ag2ZnSiO4", "space_group": "Pc", "lattice_lengths_A": [5.418, 5.459, 8.739], "face": "(010)", "cells_in_the_ending": 1, "outer_planes_before_relaxing": "AgZnO, O at 0.3 Å, AgSiO at 0.8 Å, O at 1.4 Å", "on_the_relaxed_bare_face": "each element's outermost atom lies at a depth of 0.0 Å for O, 0.4 Å for Ag, 0.8 Å for Zn and 0.9 Å for Si", "note": "The lattice lengths are the unstrained crystal's, and the bare levels the strained film's.", "hse06_gap_eV": 2.18, "r2scan_rvv10_gap_without_spin_orbit_coupling_eV": 0.99, "spin_orbit_coupling_included": true, "bare_ionisation_energy_eV": 6.97, "bare_electron_affinity_eV": 4.79}, "fit": "1 cell of Ag₂ZnSiO₄(010) on 2 of ZrO₂(100), with [100] along [001], in 37.4 Å² and 146 atoms; the film is strained by +3.6% and −4.1% in the plane and −0.1% along its normal", "values": {"valence_offset_eV": 0.76, "conduction_offset_eV": -2.75, "work_of_separation_J_per_m2": 1.82, "shortest_distance_across_A": 1.95, "interface_dipole_eV": 0.62, "alignment": "straddling (type I), with the lower conduction edge in Ag₂ZnSiO₄ and the higher valence edge in Ag₂ZnSiO₄"}, "standard_errors": {}, "definitions": {"valence_offset_eV": "The film's valence edge less the substrate's.", "conduction_offset_eV": "The film's conduction edge less the substrate's.", "work_of_separation_J_per_m2": "The energy to part the interface into two relaxed slabs, with the film still strained.", "shortest_distance_across_A": "The shortest distance between an atom of the substrate and one of the film.", "interface_dipole_eV": "How far joining raises the film's levels against the substrate's, from where a common vacuum level puts them."}, "search": ["the learned potential PET-MAD, with D3's dispersion, relaxed 32 placings, and has a work of separation of 1.83 J/m² for this one", "ZrO₂ ends, before relaxing and in one cell of its face, in ZrO₂, ZrO₂ at 1.8 Å", "Ag₂ZnSiO₄ ends, before relaxing and in one cell of its face, in AgZnO, O at 0.3 Å, AgSiO at 0.8 Å, O at 1.4 Å"], "other_endings": [], "bonding": "shortest distance across 1.95 Å (Zn–O, the film's atom first); contacts within 1.17 times their covalent radii and 0.7 Å of both atoms' shortest: Zn–O 2.7 per nm² at 1.95 Å, O–Zr 5.3 per nm² at 2.17–2.19 Å", "structure": {"cell_A": [[0.0, 5.201, 0.0], [-7.192, 0.0, 0.0], [0.0, 0.0, 60.48]], "symbols": "Zr O O Zr O O Zr O O Zr O O Zr O O Zr O O Zr O O Zr O O Zr O O Zr O O Zr O O Zr O O Zr O O Zr O O Zr O O Zr O O Zr O O Zr O O Zr O O Zr O O Zr O O Zr O O O Zn Ag O O Ag Si O O Si Ag O O Ag Zn O O Zn Ag O O Ag Si O O Si Ag O O Ag Zn O O Zn Ag O O Ag Si O O Si Ag O O Ag Zn O O Zn Ag O O Ag Si O O Si Ag O O Ag Zn O O Zn Ag O O Ag Si O O Si Ag O O Ag Zn O", "substrate_atoms": 66, "positions_from_the_learned_potential_A": [[-3.6, 2.11, 7.79], [-1.8, 0.98, 7.46], [-1.8, 3.43, 7.51], [-1.8, 4.76, 9.06], [-3.59, 0.75, 9.31], [-3.6, 3.39, 9.35], [-3.59, 2.55, 11.28], [-1.8, 1.6, 11.28], [-1.8, 4.19, 11.12], [-1.8, 0.0, 12.97], [-3.6, 1.04, 12.97], [-3.6, 3.64, 12.97], [-3.6, 2.6, 14.76], [-1.8, 1.56, 14.76], [-1.8, 4.16, 14.76], [-1.8, 0.0, 16.56], [-3.6, 1.04, 16.56], [-3.6, 3.64, 16.56], [-3.6, 2.6, 18.36], [-1.8, 1.56, 18.36], [-1.8, 4.16, 18.36], [-1.8, 0.0, 20.16], [-3.6, 1.04, 20.16], [-3.6, 3.64, 20.16], [-3.59, 2.6, 21.92], [-1.82, 1.59, 21.9], [-1.83, 4.21, 21.96], [-1.81, 5.07, 23.93], [-3.65, 0.9, 23.79], [-3.42, 3.53, 23.83], [-3.84, 2.28, 25.42], [-1.89, 1.51, 25.57], [-1.35, 4.16, 25.76], [-0.0, 2.11, 7.79], [-5.39, 0.98, 7.46], [-5.39, 3.43, 7.51], [-5.39, 4.76, 9.06], [-7.19, 0.75, 9.31], [-0.0, 3.39, 9.35], [-7.19, 2.55, 11.28], [-5.39, 1.6, 11.28], [-5.4, 4.19, 11.12], [-5.39, 0.0, 12.97], [0.0, 1.04, 12.97], [0.0, 3.64, 12.97], [0.0, 2.6, 14.76], [-5.39, 1.56, 14.76], [-5.39, 4.16, 14.76], [-5.39, 0.0, 16.56], [0.0, 1.04, 16.56], [0.0, 3.64, 16.56], [0.0, 2.6, 18.36], [-5.39, 1.56, 18.36], [-5.39, 4.16, 18.36], [-5.39, 0.0, 20.16], [0.0, 1.04, 20.16], [0.0, 3.64, 20.16], [-0.02, 2.55, 21.88], [-5.4, 1.57, 21.94], [-5.33, 4.16, 21.96], [-5.47, 5.04, 23.84], [-0.07, 0.98, 23.7], [-0.04, 3.61, 23.66], [-0.05, 2.46, 25.34], [-5.55, 1.22, 25.47], [-5.38, 3.78, 25.45], [-1.08, 4.95, 53.02], [-4.02, 1.79, 52.22], [-0.48, 1.88, 52.55], [-3.81, 5.17, 52.6], [-2.52, 2.89, 52.19], [-6.14, 4.63, 52.43], [-2.36, 4.53, 52.15], [-5.67, 2.41, 51.52], [-2.12, 4.99, 50.57], [-6.02, 1.98, 49.96], [-2.46, 2.05, 49.74], [-6.2, 0.37, 49.84], [-0.2, 2.71, 49.5], [-4.1, 4.67, 49.5], [-0.61, 4.61, 49.41], [-4.72, 2.43, 49.06], [-1.11, 4.96, 47.55], [-4.21, 2.02, 47.24], [-0.55, 2.03, 47.18], [-3.77, 0.13, 47.17], [-2.63, 2.97, 46.7], [-6.04, 4.7, 46.79], [-2.42, 4.59, 46.64], [-5.72, 2.44, 46.09], [-2.12, 5.05, 45.09], [-6.01, 1.98, 44.54], [-2.45, 2.1, 44.4], [-6.23, 0.37, 44.48], [-0.17, 2.73, 44.01], [-4.14, 4.62, 44.0], [-0.62, 4.61, 43.94], [-4.7, 2.36, 43.63], [-1.11, 4.96, 42.09], [-4.21, 2.02, 41.78], [-0.55, 2.03, 41.72], [-3.77, 0.13, 41.71], [-2.63, 2.97, 41.25], [-6.04, 4.7, 41.33], [-2.42, 4.59, 41.18], [-5.72, 2.44, 40.63], [-2.12, 5.05, 39.64], [-6.01, 1.98, 39.09], [-2.45, 2.1, 38.94], [-6.23, 0.37, 39.02], [-0.17, 2.73, 38.55], [-4.14, 4.62, 38.55], [-0.62, 4.61, 38.49], [-4.7, 2.36, 38.18], [-1.11, 4.96, 36.63], [-4.21, 2.02, 36.33], [-0.55, 2.03, 36.27], [-3.77, 0.13, 36.26], [-2.63, 2.97, 35.79], [-6.04, 4.7, 35.87], [-2.42, 4.59, 35.72], [-5.72, 2.44, 35.18], [-2.12, 5.05, 34.18], [-6.01, 1.98, 33.63], [-2.45, 2.1, 33.48], [-6.23, 0.37, 33.56], [-0.17, 2.73, 33.1], [-4.14, 4.62, 33.09], [-0.62, 4.61, 33.03], [-4.7, 2.36, 32.72], [-1.13, 5.05, 31.19], [-4.13, 1.93, 30.92], [-0.39, 2.05, 30.8], [-3.78, 0.04, 30.71], [-2.53, 2.91, 30.51], [-6.09, 4.67, 30.49], [-2.38, 4.52, 30.28], [-5.6, 2.44, 29.76], [-2.06, 4.81, 28.69], [-5.72, 1.91, 28.22], [-1.95, 1.97, 28.31], [-6.14, 0.33, 28.2], [-6.97, 2.71, 27.5], [-4.06, 4.66, 27.45], [-0.51, 4.64, 27.46], [-4.24, 2.19, 27.55]], "relaxed_positions_A": [[-3.6, 2.11, 7.79], [-1.8, 0.98, 7.46], [-1.8, 3.43, 7.51], [-1.8, 4.76, 9.06], [-3.59, 0.75, 9.31], [-3.6, 3.39, 9.35], [-3.59, 2.55, 11.28], [-1.8, 1.6, 11.28], [-1.8, 4.19, 11.12], [-1.8, 0.0, 12.97], [-3.6, 1.04, 12.97], [-3.6, 3.64, 12.97], [-3.6, 2.6, 14.76], [-1.8, 1.56, 14.76], [-1.8, 4.16, 14.76], [-1.8, 0.0, 16.56], [-3.6, 1.04, 16.56], [-3.6, 3.64, 16.56], [-3.6, 2.6, 18.36], [-1.8, 1.56, 18.36], [-1.8, 4.16, 18.36], [-1.8, 0.0, 20.16], [-3.6, 1.04, 20.16], [-3.6, 3.64, 20.16], [-3.59, 2.6, 21.92], [-1.82, 1.58, 21.9], [-1.82, 4.2, 21.97], [-1.81, 5.07, 23.93], [-3.65, 0.91, 23.79], [-3.42, 3.53, 23.84], [-3.83, 2.28, 25.42], [-1.89, 1.51, 25.57], [-1.34, 4.15, 25.77], [-0.0, 2.11, 7.79], [-5.39, 0.98, 7.46], [-5.39, 3.43, 7.51], [-5.39, 4.76, 9.06], [-7.19, 0.75, 9.31], [-0.0, 3.39, 9.35], [-7.19, 2.55, 11.28], [-5.39, 1.6, 11.28], [-5.4, 4.19, 11.12], [-5.39, 0.0, 12.97], [0.0, 1.04, 12.97], [0.0, 3.64, 12.97], [0.0, 2.6, 14.76], [-5.39, 1.56, 14.76], [-5.39, 4.16, 14.76], [-5.39, 0.0, 16.56], [0.0, 1.04, 16.56], [0.0, 3.64, 16.56], [0.0, 2.6, 18.36], [-5.39, 1.56, 18.36], [-5.39, 4.16, 18.36], [-5.39, 0.0, 20.16], [0.0, 1.04, 20.16], [0.0, 3.64, 20.16], [-0.02, 2.54, 21.88], [-5.4, 1.56, 21.94], [-5.33, 4.15, 21.97], [-5.47, 5.03, 23.85], [-0.07, 0.99, 23.7], [-0.03, 3.61, 23.67], [-0.05, 2.45, 25.34], [-5.55, 1.22, 25.47], [-5.37, 3.78, 25.48], [-1.08, 4.93, 53.02], [-4.02, 1.77, 52.21], [-0.48, 1.86, 52.55], [-3.81, 5.15, 52.6], [-2.52, 2.87, 52.19], [-6.14, 4.61, 52.42], [-2.36, 4.51, 52.15], [-5.67, 2.39, 51.52], [-2.12, 4.97, 50.57], [-6.02, 1.96, 49.96], [-2.46, 2.03, 49.74], [-6.2, 0.35, 49.84], [-0.2, 2.69, 49.49], [-4.1, 4.65, 49.5], [-0.61, 4.59, 49.41], [-4.72, 2.41, 49.06], [-1.11, 4.94, 47.54], [-4.21, 2.0, 47.24], [-0.55, 2.0, 47.18], [-3.77, 0.11, 47.17], [-2.63, 2.95, 46.7], [-6.04, 4.68, 46.78], [-2.42, 4.57, 46.63], [-5.72, 2.42, 46.09], [-2.12, 5.03, 45.09], [-6.01, 1.96, 44.54], [-2.45, 2.08, 44.39], [-6.23, 0.35, 44.47], [-0.17, 2.71, 44.01], [-4.14, 4.6, 44.0], [-0.62, 4.59, 43.94], [-4.7, 2.34, 43.63], [-1.11, 4.94, 42.09], [-4.21, 2.0, 41.78], [-0.55, 2.0, 41.72], [-3.77, 0.11, 41.71], [-2.63, 2.95, 41.24], [-6.04, 4.68, 41.33], [-2.42, 4.57, 41.18], [-5.72, 2.42, 40.63], [-2.12, 5.03, 39.63], [-6.01, 1.96, 39.08], [-2.45, 2.08, 38.94], [-6.23, 0.35, 39.02], [-0.17, 2.71, 38.55], [-4.14, 4.6, 38.54], [-0.62, 4.59, 38.48], [-4.7, 2.34, 38.18], [-1.11, 4.94, 36.63], [-4.21, 2.0, 36.32], [-0.55, 2.0, 36.26], [-3.77, 0.11, 36.26], [-2.63, 2.95, 35.79], [-6.04, 4.68, 35.87], [-2.42, 4.57, 35.72], [-5.72, 2.42, 35.17], [-2.12, 5.03, 34.18], [-6.01, 1.96, 33.63], [-2.45, 2.08, 33.48], [-6.23, 0.35, 33.56], [-0.17, 2.71, 33.09], [-4.14, 4.6, 33.09], [-0.62, 4.59, 33.03], [-4.7, 2.34, 32.72], [-1.12, 5.04, 31.19], [-4.13, 1.91, 30.91], [-0.39, 2.04, 30.78], [-3.77, 0.02, 30.72], [-2.52, 2.89, 30.52], [-6.08, 4.65, 30.49], [-2.37, 4.5, 30.28], [-5.6, 2.42, 29.76], [-2.07, 4.78, 28.69], [-5.72, 1.89, 28.22], [-1.95, 1.95, 28.31], [-6.14, 0.31, 28.2], [-6.97, 2.69, 27.49], [-4.06, 4.65, 27.44], [-0.51, 4.63, 27.47], [-4.24, 2.16, 27.55]], "largest_force_eV_per_A": 0.01}, "run_times": ["structure search with the learned potential PET-MAD and D3 (146 atoms): 360 s on 16 vCPUs (AMD EPYC).", "r²SCAN+rVV10 potentials and edges of a bulk crystal in our DFT code, 2 runs (6 to 16 atoms): 4 to 14 s each on 16 vCPUs (AMD EPYC, Intel Xeon).", "HSE06 band edges of a bulk crystal in our DFT code, 2 runs (6 to 16 atoms): 6 to 18 s each on 16 vCPUs (AMD EPYC).", "r²SCAN+rVV10 relaxation of a slab in our DFT code, 3 runs (66 to 146 atoms): 31 to 297 s each on 16 vCPUs (AMD EPYC).", "r²SCAN+rVV10 single point of a slab in our DFT code, 3 runs (66 to 146 atoms): 28 to 264 s each on 16 vCPUs (AMD EPYC, Intel Xeon)."]}